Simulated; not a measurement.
{"material": "Fm-3m CaF₂(111) on F-43m BP(111)B", "family": "junctions of semiconductors and insulators", "design": {"substrate": "BP", "film": "CaF2", "fit": 1}, "method": "One abrupt interface between two stoichiometric slabs in vacuum, at 0 K, with the film strained to the substrate. Indices are on the axes of each space group's standard setting. Each crystal was relaxed beforehand in r²SCAN+rVV10 in VASP. The learned potential PET-MAD ranked its faces and endings, and with D3 chose the arrangement, and but for magnetic metals and some other magnets set the film's thinning and inner displacements and each slab's far face, which DFT holds as they are. r²SCAN+rVV10 in our DFT code (PAW, 480 eV, dipole correction) relaxed up to 6 Å on each side of the interface, and the same atoms of each slab alone, for up to three pairs of endings. The values are those of the pair with the highest work of separation less the cost of its two cuts, which is the potential's less what the bare slabs gain in DFT. Band edges are those of the unstrained bulk crystals in HSE06, plus any spin–orbit shift from r²SCAN in VASP, lined up by the atoms' potentials in each slab's middle, and followed to the interface along any field there.", "check_against_measurements": {"summary": "The valence offsets were compared with published measurements on 103 pairs, whatever face was measured, and the conduction offsets on 40, many of them derived from measured gaps. They were 0.91 and 0.93 eV off (root mean square). Half of the valence offsets were within 0.38 eV, but 19 missed by over 1 eV, and the worst by 3.9 eV. Sorted afterwards, those with a face that is said to be made neutral by a partly filled plane, or with a warning of a field, did no better than predicting no change, and those with a gap of over 6 eV were about 1.2 eV off. The work and the dipole are unchecked. About a fifth of the library was added after this comparison: most of its magnets, ordered alloys and semimetals, every crystal of over 24 atoms, and those with Pr, Nd or a noble gas.", "properties": {"valence offset": {"bar": "missed, with a mean error in a change of 0.92 eV, against a bar of 0.35 and 1.76 for predicting no change", "least_change_taken_as_resolved": "0.95 eV"}, "conduction offset": {"bar": "missed, with a mean error in a change of 0.70 eV, against a bar of 0.35 and 1.42 for predicting no change", "least_change_taken_as_resolved": "0.95 eV"}}}, "known_limit": "Our DFT code often warns that a k-mesh, which is shifted off Γ, lacks the crystal's symmetry. For 107 bulk crystals with that warning, the HSE06 gaps were within 0.1 eV of VASP's. Its effect on the slabs is untested.", "warnings": ["Nothing tests how far the two crystals would react in time, or whether this interface could be grown. Other faces, endings or oxygen contents can give very different values."], "caution": "Some of these results are doubtful; see the notes after them.", "substrate": {"formula": "BP", "space_group": "F-43m", "lattice_lengths_A": [4.527, 4.527, 4.527], "face": "(111)B", "cells_in_the_ending": 4, "outer_planes_before_relaxing": "B, P₄ at 2.0 Å, B₄ at 2.6 Å", "on_the_relaxed_bare_face": "each element's outermost atom lies at a depth of 0.0 Å for B and 0.6 Å for P", "hse06_gap_eV": 1.95, "r2scan_rvv10_gap_without_spin_orbit_coupling_eV": 1.38, "spin_orbit_coupling_included": false, "bare_ionisation_energy_eV": 5.72, "bare_electron_affinity_eV": 3.77}, "film": {"formula": "CaF2", "space_group": "Fm-3m", "lattice_lengths_A": [5.427, 5.427, 5.427], "face": "(111)", "cells_in_the_ending": 1, "outer_planes_before_relaxing": "F, Ca at 0.8 Å, F at 1.6 Å", "on_the_relaxed_bare_face": "each element's outermost atom lies at a depth of 0.0 Å for F and 0.9 Å for Ca", "note": "The lattice lengths are the unstrained crystal's, and the bare levels the strained film's.", "hse06_gap_eV": 9.49, "r2scan_rvv10_gap_without_spin_orbit_coupling_eV": 7.94, "spin_orbit_coupling_included": false, "bare_ionisation_energy_eV": 9.97, "bare_electron_affinity_eV": 0.48}, "fit": "3 cells of CaF₂(111) on 4 of BP(111)B, with [11-2] along [10-1], in 35.5 Å² and 126 atoms; the film is strained by −3.7% and −3.7% in the plane and +4.0% along its normal", "values": {"valence_offset_eV": -4.69, "conduction_offset_eV": 2.85, "work_of_separation_J_per_m2": 0.22, "shortest_distance_across_A": 2.4, "interface_dipole_eV": -0.44, "alignment": "straddling (type I), with the lower conduction edge in BP and the higher valence edge in BP"}, "standard_errors": {}, "definitions": {"valence_offset_eV": "The film's valence edge less the substrate's.", "conduction_offset_eV": "The film's conduction edge less the substrate's.", "work_of_separation_J_per_m2": "The energy to part the interface into two relaxed slabs, with the film still strained.", "shortest_distance_across_A": "The shortest distance between an atom of the substrate and one of the film.", "interface_dipole_eV": "How far joining raises the film's levels against the substrate's, from where a common vacuum level puts them."}, "search": ["the learned potential PET-MAD, with D3's dispersion, relaxed 32 placings of 2 pairs of endings, and has a work of separation of 0.42 J/m² for this one", "BP(111)B is made neutral by a partly filled outer plane, and ends, before relaxing and in 4 cells of its face, in B, P₄ at 2.0 Å, B₄ at 2.6 Å", "CaF₂ ends, before relaxing and in one cell of its face, in F, Ca at 0.8 Å, F at 1.6 Å"], "other_endings": ["in the same DFT with BP ending in P₃, B₄ at 0.7 Å, P₄ at 2.6 Å, which ranks 0.08 J/m² behind: valence offset −5.97 eV, conduction offset +1.57 eV, dipole −2.44 eV and work of separation 0.13 J/m², with a bare ionisation energy of 6.45 eV for BP and F–P nearest across (its joined cell's furthest atom, of F, moved 1.62 Å; less sure, for states deep in a bare slab's gap and a rearranged joined cell)"], "bonding": "shortest distance across 2.40 Å (F–B, the film's atom first); contacts within 1.17 times their covalent radii and 0.7 Å of both atoms' shortest: none", "structure": {"cell_A": [[6.402, 0.0, 0.0], [-3.201, 5.544, 0.0], [0.0, 0.0, 56.0]], "symbols": "B B B P P P P B B B B P P P P B B B B P P P P B B B B P P P P B B B B P P P P B B B B P P P P B B B B P P P P B B B B P P P P B B B B P P P P B F Ca F F Ca F F Ca F F Ca F F Ca F F Ca F F Ca F F Ca F F Ca F F Ca F F Ca F F Ca F F Ca F F Ca F F Ca F F Ca F F Ca F F Ca F", "substrate_atoms": 72, "positions_from_the_learned_potential_A": [[-1.55, 2.75, 6.9], [0.0, 0.06, 6.9], [1.55, 2.75, 6.9], [1.67, 0.9, 7.08], [-0.0, 3.78, 7.07], [4.74, 0.89, 7.08], [3.2, 3.7, 7.13], [0.0, 3.71, 9.11], [1.61, 0.92, 9.12], [3.2, 3.7, 9.17], [4.8, 0.92, 9.12], [3.2, 1.84, 9.78], [1.6, 4.63, 9.78], [0.0, 1.85, 9.76], [-1.59, 4.62, 9.78], [1.6, 4.62, 11.73], [3.2, 1.85, 11.73], [-1.6, 4.62, 11.73], [0.0, 1.85, 11.73], [-1.6, 2.77, 12.39], [-0.0, 0.0, 12.39], [1.6, 2.77, 12.39], [3.2, 0.0, 12.39], [0.0, 0.0, 14.35], [4.8, 2.77, 14.35], [3.2, 0.0, 14.35], [1.6, 2.77, 14.35], [0.0, 3.7, 15.0], [1.6, 0.92, 15.0], [3.2, 3.7, 15.0], [4.8, 0.92, 15.0], [1.6, 0.92, 16.96], [-0.0, 3.7, 16.96], [4.8, 0.92, 16.96], [3.2, 3.7, 16.96], [1.6, 4.62, 17.61], [3.2, 1.85, 17.61], [-1.6, 4.62, 17.61], [0.0, 1.85, 17.61], [3.2, 1.85, 19.57], [1.6, 4.62, 19.57], [-0.0, 1.85, 19.57], [-1.6, 4.62, 19.57], [0.0, 0.0, 20.23], [4.8, 2.77, 20.23], [3.2, 0.0, 20.23], [1.6, 2.77, 20.23], [-1.6, 2.77, 22.19], [-0.0, 0.0, 22.19], [1.6, 2.77, 22.19], [3.2, 0.0, 22.19], [1.6, 0.92, 22.84], [-0.0, 3.7, 22.84], [4.8, 0.92, 22.84], [3.2, 3.7, 22.84], [-0.02, 3.68, 24.79], [1.6, 0.92, 24.83], [3.22, 3.68, 24.79], [4.8, 0.94, 24.79], [3.2, 1.84, 25.51], [1.59, 4.62, 25.29], [-0.0, 1.84, 25.51], [-1.6, 4.62, 25.51], [1.59, 4.62, 27.13], [3.26, 1.88, 27.54], [-1.6, 4.57, 27.53], [-0.06, 1.87, 27.54], [-1.6, 2.79, 28.24], [3.09, 5.47, 28.09], [1.59, 2.87, 28.07], [0.1, 5.48, 28.09], [1.59, 4.58, 29.18], [0.39, 2.36, 49.1], [4.66, 2.36, 48.22], [5.73, 0.51, 47.37], [4.66, 2.37, 45.82], [5.73, 0.52, 44.98], [0.39, 2.37, 44.13], [5.72, 0.52, 42.56], [0.39, 2.37, 41.71], [4.66, 2.37, 40.87], [0.39, 2.37, 39.3], [4.66, 2.37, 38.45], [5.73, 0.52, 37.61], [4.66, 2.36, 36.01], [5.72, 0.51, 35.23], [0.36, 2.33, 34.3], [5.68, 0.4, 32.75], [0.33, 2.26, 31.96], [4.64, 2.34, 31.26], [3.59, 4.21, 49.1], [1.46, 4.21, 48.22], [2.53, 2.36, 47.37], [1.46, 4.21, 45.82], [2.52, 2.37, 44.98], [3.59, 4.21, 44.13], [2.52, 2.37, 42.56], [3.59, 4.22, 41.71], [1.46, 4.22, 40.87], [3.59, 4.21, 39.3], [1.46, 4.22, 38.45], [2.52, 2.37, 37.61], [1.46, 4.22, 35.98], [2.52, 2.38, 35.24], [3.66, 4.2, 34.29], [2.42, 2.52, 32.68], [3.71, 4.23, 31.96], [1.55, 4.47, 30.66], [3.59, 0.51, 49.1], [1.46, 0.51, 48.22], [-0.68, 4.21, 47.37], [1.46, 0.52, 45.82], [-0.68, 4.22, 44.98], [3.59, 0.52, 44.13], [-0.68, 4.21, 42.56], [3.59, 0.52, 41.71], [1.46, 0.52, 40.87], [3.59, 0.52, 39.3], [1.46, 0.52, 38.45], [-0.68, 4.22, 37.61], [1.45, 0.52, 36.0], [-0.67, 4.21, 35.25], [3.55, 0.57, 34.3], [-0.53, 4.22, 32.68], [3.52, 0.62, 32.01], [1.45, 0.53, 31.06]], "relaxed_positions_A": [[-1.55, 2.75, 6.9], [0.0, 0.06, 6.9], [1.55, 2.75, 6.9], [1.67, 0.9, 7.08], [-0.0, 3.78, 7.07], [4.74, 0.89, 7.08], [3.2, 3.7, 7.13], [0.0, 3.71, 9.11], [1.61, 0.92, 9.12], [3.2, 3.7, 9.17], [4.8, 0.92, 9.12], [3.2, 1.84, 9.78], [1.6, 4.63, 9.78], [0.0, 1.85, 9.76], [-1.59, 4.62, 9.78], [1.6, 4.62, 11.73], [3.2, 1.85, 11.73], [-1.6, 4.62, 11.73], [0.0, 1.85, 11.73], [-1.6, 2.77, 12.39], [0.0, 0.0, 12.39], [1.6, 2.77, 12.39], [3.2, 0.0, 12.39], [0.0, 0.0, 14.35], [4.8, 2.77, 14.35], [3.2, 0.0, 14.35], [1.6, 2.77, 14.35], [0.0, 3.7, 15.0], [1.6, 0.92, 15.0], [3.2, 3.7, 15.0], [4.8, 0.92, 15.0], [1.6, 0.92, 16.96], [0.0, 3.7, 16.96], [4.8, 0.92, 16.96], [3.2, 3.7, 16.96], [1.6, 4.62, 17.61], [3.2, 1.85, 17.61], [-1.6, 4.62, 17.61], [0.0, 1.85, 17.61], [3.2, 1.85, 19.57], [1.6, 4.62, 19.57], [0.0, 1.85, 19.57], [-1.6, 4.62, 19.57], [0.0, 0.0, 20.23], [4.8, 2.77, 20.23], [3.2, 0.0, 20.23], [1.6, 2.77, 20.23], [-1.6, 2.77, 22.19], [0.0, 0.0, 22.19], [1.6, 2.77, 22.19], [3.2, 0.0, 22.19], [1.6, 0.92, 22.84], [0.0, 3.7, 22.84], [4.8, 0.92, 22.84], [3.2, 3.7, 22.84], [-0.02, 3.69, 24.8], [1.6, 0.93, 24.83], [3.22, 3.69, 24.8], [4.8, 0.95, 24.8], [3.2, 1.85, 25.5], [1.6, 4.62, 25.32], [0.0, 1.85, 25.5], [-1.6, 4.63, 25.5], [1.6, 4.63, 27.16], [3.27, 1.89, 27.52], [-1.6, 4.56, 27.51], [-0.06, 1.89, 27.52], [-1.6, 2.79, 28.29], [3.15, 5.52, 28.1], [1.6, 2.83, 28.08], [0.06, 5.52, 28.1], [1.6, 4.61, 28.9], [0.39, 2.35, 49.26], [4.66, 2.35, 48.38], [5.72, 0.5, 47.53], [4.66, 2.35, 45.98], [5.72, 0.5, 45.14], [0.39, 2.35, 44.29], [5.72, 0.5, 42.72], [0.39, 2.35, 41.87], [4.65, 2.35, 41.03], [0.39, 2.35, 39.46], [4.65, 2.35, 38.61], [5.72, 0.5, 37.77], [4.65, 2.35, 36.21], [5.72, 0.5, 35.37], [0.37, 2.35, 34.52], [5.75, 0.47, 32.98], [0.38, 2.34, 32.14], [4.65, 2.32, 31.41], [3.59, 4.2, 49.26], [1.45, 4.19, 48.38], [2.52, 2.35, 47.53], [1.46, 4.2, 45.98], [2.52, 2.35, 45.14], [3.59, 4.2, 44.29], [2.52, 2.35, 42.72], [3.59, 4.2, 41.87], [1.45, 4.2, 41.03], [3.59, 4.2, 39.46], [1.45, 4.2, 38.61], [2.52, 2.35, 37.77], [1.45, 4.2, 36.21], [2.52, 2.35, 35.37], [3.59, 4.19, 34.53], [2.49, 2.36, 32.98], [3.6, 4.2, 32.11], [1.45, 4.21, 31.27], [3.59, 0.5, 49.26], [1.45, 0.5, 48.38], [-0.68, 4.2, 47.53], [1.46, 0.5, 45.98], [-0.68, 4.2, 45.14], [3.59, 0.5, 44.29], [-0.68, 4.2, 42.72], [3.59, 0.5, 41.87], [1.45, 0.5, 41.03], [3.59, 0.5, 39.46], [1.45, 0.5, 38.61], [-0.68, 4.2, 37.77], [1.45, 0.5, 36.21], [-0.68, 4.2, 35.37], [3.59, 0.51, 34.52], [-0.68, 4.22, 32.98], [3.58, 0.51, 32.15], [1.46, 0.51, 31.21]], "largest_force_eV_per_A": 0.068}, "notes_on_the_results": {"warnings": ["Alone, the slab of BP has states deep in its gap, as a face that isn't fully reconstructed does. Its bare levels, the dipole and the work may therefore be far from a real surface's, and so may the line-up where the crystals hardly bond.", "In the slab of CaF₂, the elements' potentials have shifted from the bulk's by amounts that differ by 0.31 eV, and their mean places its edges.", "The joined cell has rearranged, moving an atom of B in BP by 2.1 Å, and another search could end elsewhere.", "Alone, the slab of BP has rearranged, moving an atom of B by 2.2 Å. Its bare levels are that slab's, and the work is measured against it."]}, "run_times": ["structure search with the learned potential PET-MAD and D3 (126 atoms): 340 s on 16 vCPUs (Intel Xeon).", "r²SCAN+rVV10 potentials and edges of a bulk crystal in our DFT code, 2 runs (2 to 3 atoms): 6 to 9 s each on 16 vCPUs (Intel Xeon).", "HSE06 band edges of a bulk crystal in our DFT code, 2 runs (2 to 3 atoms): 5 to 7 s each on 16 vCPUs (Intel Xeon).", "r²SCAN+rVV10 relaxation of a slab in our DFT code, 5 runs (54 to 126 atoms): 77 to 951 s each on 16 vCPUs (AMD EPYC, Intel Xeon).", "r²SCAN+rVV10 single point of a slab in our DFT code, 5 runs (54 to 126 atoms): 20 to 163 s each on 16 vCPUs (AMD EPYC, Intel Xeon)."]}